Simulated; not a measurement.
{"material": "amorphous Si₉₀Sr₁₀ oxynitride with 35% N", "family": "silicate, aluminate and oxynitride glasses", "design": {"Al": 0, "Mg": 0, "Sr": 10, "La": 0, "Y": 0, "Sc": 0, "Ta": 0, "Ti": 0, "nitrogen": 35}, "nominal_atomic_percent": {"Si": 34.39, "Sr": 3.82, "O": 40.16, "N": 21.63}, "method": "One small cell of this glass, which a learned potential quenched from the melt. r²SCAN in the DFT code relaxed the atoms without spin, in a cell whose volume the potential had set, and HSE06 was run on the result. A gap lies between a cell's highest filled and lowest empty levels at Γ, so tail and defect states count. The formation energy is from the elements' crystals and O₂ and N₂ molecules, with no correction. The quench is many orders of magnitude faster than any real melt's, and the glass has no hydrogen or pores, so a deposited film may be denser or lighter. This composition may crystallise, unmix or lose nitrogen when it is really melted.", "check_against_measurements": "None of these values has been checked against measurements.", "atoms_in_the_cell": {"N": 16, "O": 31, "Si": 26, "Sr": 3}, "shows_crystalline_order": false, "formation_energy_ev_per_atom": -2.224, "r2scan_gap_ev": 3.531, "hse06_gap_ev": 4.48, "relaxation": {"converged": true, "steps": 8, "energy_change_ev": -0.116, "largest_force_left_ev_per_angstrom": 0.027}, "structure_from_the_learned_potential": {"cubic_cell_side_angstrom": 10.019, "positions_angstrom": {"N": [[4.789, 7.236, 8.786], [6.411, 9.107, 3.278], [7.77, 5.176, 0.299], [1.914, 0.176, 5.485], [3.38, 1.613, 7.346], [7.591, 8.699, 8.023], [4.234, 4.727, 0.607], [8.471, 6.282, 7.77], [1.486, 1.978, 1.657], [2.83, 9.278, 9.21], [7.058, 4.031, 2.839], [8.496, 3.797, 7.596], [6.465, 2.72, 0.405], [2.753, 6.946, 2.015], [8.029, 6.726, 2.727], [0.743, 4.926, 6.937]], "O": [[0.672, 2.252, 6.795], [4.714, 2.556, 2.342], [9.078, 3.026, 1.303], [5.638, 9.813, 9.425], [2.325, 7.162, 7.435], [6.766, 0.231, 5.932], [0.243, 8.603, 8.398], [6.681, 1.646, 3.768], [7.655, 7.861, 5.335], [3.897, 1.93, 9.917], [6.653, 7.727, 0.525], [0.366, 9.626, 0.883], [3.237, 4.572, 3.177], [3.148, 5.319, 5.645], [1.416, 4.657, 1.34], [5.98, 4.81, 8.369], [4.117, 8.918, 6.778], [2.541, 2.827, 5.051], [6.18, 6.235, 4.216], [3.418, 8.135, 4.387], [2.326, 9.488, 2.536], [9.345, 9.591, 5.918], [3.305, 4.967, 8.179], [5.063, 3.574, 4.759], [10.013, 0.33, 3.401], [1.281, 1.058, 9.015], [8.523, 5.114, 5.044], [4.497, 0.482, 4.711], [0.646, 3.446, 9.313], [9.042, 7.446, 0.165], [0.859, 8.045, 4.149]], "Si": [[7.883, 6.722, 1.033], [7.575, 3.717, 1.185], [9.087, 5.203, 6.579], [8.922, 7.716, 8.577], [0.71, 3.229, 0.939], [3.452, 9.43, 5.376], [2.328, 5.583, 7.018], [7.632, 4.963, 8.598], [2.143, 1.759, 6.225], [6.18, 8.364, 9.04], [5.826, 3.001, 3.441], [3.475, 8.142, 8.064], [4.81, 3.018, 0.769], [0.489, 9.543, 4.782], [7.852, 9.092, 6.347], [2.253, 7.938, 3.24], [7.521, 5.376, 3.746], [1.111, 9.511, 9.422], [6.975, 7.653, 3.852], [6.072, 0.276, 4.415], [2.88, 5.289, 1.768], [4.59, 5.47, 9.055], [1.101, 0.496, 2.132], [3.477, 4.072, 4.666], [0.206, 3.45, 7.782], [2.942, 1.088, 8.851]], "Sr": [[5.892, 1.844, 7.914], [4.424, 8.869, 1.414], [7.917, 0.521, 1.59]]}}, "structure_relaxed_by_dft": {"cubic_cell_side_angstrom": 10.019, "positions_angstrom": {"N": [[4.798, 7.231, 8.789], [6.406, 9.116, 3.284], [7.795, 5.183, 0.31], [1.92, 0.173, 5.488], [3.378, 1.665, 7.347], [7.623, 8.687, 8.023], [4.225, 4.721, 0.599], [8.522, 6.263, 7.791], [1.469, 2.0, 1.681], [2.836, 9.285, 9.179], [7.014, 4.055, 2.833], [8.493, 3.785, 7.598], [6.463, 2.715, 0.408], [2.75, 6.944, 1.997], [8.013, 6.731, 2.731], [0.753, 4.883, 6.953]], "O": [[0.662, 2.213, 6.825], [4.692, 2.555, 2.335], [9.048, 3.033, 1.333], [5.653, 9.81, 9.389], [2.336, 7.138, 7.437], [6.778, 0.221, 5.941], [0.274, 8.612, 8.382], [6.651, 1.667, 3.794], [7.673, 7.869, 5.323], [3.908, 1.914, 9.912], [6.677, 7.725, 0.503], [0.387, 9.614, 0.88], [3.204, 4.549, 3.146], [3.118, 5.327, 5.616], [1.381, 4.683, 1.319], [6.011, 4.824, 8.383], [4.121, 8.909, 6.775], [2.481, 2.832, 5.044], [6.184, 6.25, 4.25], [3.421, 8.128, 4.384], [2.332, 9.502, 2.558], [9.36, 9.596, 5.919], [3.34, 4.939, 8.151], [5.011, 3.577, 4.746], [10.016, 0.323, 3.4], [1.29, 1.069, 9.029], [8.528, 5.127, 5.049], [4.501, 0.47, 4.735], [0.606, 3.43, 9.333], [9.079, 7.45, 0.164], [0.871, 8.037, 4.158]], "Si": [[7.914, 6.727, 1.034], [7.56, 3.733, 1.191], [9.105, 5.173, 6.582], [8.962, 7.712, 8.583], [0.687, 3.24, 0.958], [3.448, 9.413, 5.374], [2.338, 5.558, 7.014], [7.661, 4.965, 8.612], [2.134, 1.758, 6.221], [6.19, 8.356, 9.034], [5.789, 3.015, 3.438], [3.481, 8.127, 8.054], [4.798, 3.018, 0.765], [0.503, 9.531, 4.777], [7.874, 9.089, 6.346], [2.257, 7.932, 3.229], [7.506, 5.381, 3.762], [1.123, 9.525, 9.421], [6.976, 7.66, 3.854], [6.068, 0.283, 4.43], [2.853, 5.286, 1.746], [4.603, 5.46, 9.048], [1.115, 0.503, 2.136], [3.422, 4.072, 4.641], [0.199, 3.418, 7.8], [2.937, 1.1, 8.837]], "Sr": [[5.88, 1.872, 7.896], [4.392, 8.891, 1.365], [7.947, 0.575, 1.632]]}}, "run_times": ["a learned potential's quench at 7 K/ps in LAMMPS, 4 melts to a run, 4 runs (398 atoms): 3,651 to 5,310 s each on 4 vCPUs (AMD EPYC, Intel Xeon).", "a learned potential's quench of 6 small cells in LAMMPS (81 atoms): 297 s on 4 vCPUs (AMD EPYC).", "r²SCAN relaxation, 6 runs (76 to 81 atoms): 36 to 63 s each on 16 vCPUs (AMD EPYC, Intel Xeon).", "r²SCAN single point, 6 runs (76 to 81 atoms): 7 to 24 s each on 16 vCPUs (AMD EPYC, Intel Xeon).", "HSE06 single point, 6 runs (76 to 81 atoms): 16 to 29 s each on 16 vCPUs (AMD EPYC, Intel Xeon)."]}